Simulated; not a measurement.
{"formula": "Sr11CaSb9", "space_group": "Iba2", "property": "orbital make-up of the electronic states", "method": {"name": "r²SCAN+rVV10, with Löwdin's projections of the states", "program": "our DFT code", "known_error": "In our tests on 61 crystals, our DFT code and VASP agreed within 0.05 eV on a centre and 1 point on a share nine times in ten, but another choice of orbitals often changes a share by 10 to 60% of itself, and typically moves a centre by 0.1 eV, or by 0.3 for an early metal's d and 0.7 for a metal's p."}, "notes": ["Our DFT code projects the states on free atoms' orbitals, made orthogonal by Löwdin's method, and our own script averages over energy, so counts and shares are approximate.", "A shell's centre is the mean energy of the middle 80% of its filled states, over all its element's atoms, and its marks are the means around their 10% and 90% points. Its count includes its share of the bonds, so a formally empty shell has one too.", "Energies are from the Fermi level, and states are counted down to −17 eV. A shell may have gaps between its marks, so its centre is a mean and needn't be a level. Weight in a distant band can pull a mark far out, and the centre too.", "Densities of states are of both spins, and are converged to about 5%, except beside narrow peaks and in dips. Those at the Fermi level are averaged over about 0.1 eV, so beside a steep edge they take in its tail.", "The rest of the states lies in shells that aren't named, such as most elements' outer s, or in no orbital, as between the atoms. Most metals' empty p shells aren't projected on, so their neighbours' counts and shares take in part of that weight.", "The empty d shells of Sr and Ca are projected on for the shares, and not for the counts.", "The d shells of Sr and Ca are wide enough to take in part of the neighbours' states, so their weight at the Fermi level can be too high.", "These states are calculated without spin–orbit coupling, which would split Sb 5p."], "structure": {"cell": {"a": 12.53, "b": 13.341, "c": 17.479}, "sites": [["Sr", "4a", 0, 0, 0], ["Sr", "8c", 0.0784, 0.2782, 0.0028], ["Sr", "8c", 0.0861, 0.2767, 0.6853], ["Sr", "8c", 0.1681, 0.1833, 0.3439], ["Sr", "8c", 0.1835, 0.4434, 0.4741], ["Sr", "8c", 0.1853, 0.4422, 0.2141], ["Ca", "4a", 0, 0, 0.2292], ["Sb", "4b", 0, 0.5, 0.095], ["Sb", "8c", 0.0324, 0.3969, 0.8431], ["Sb", "8c", 0.1308, 0.1216, 0.8477], ["Sb", "8c", 0.1579, 0.1492, 0.155], ["Sb", "8c", 0.1719, 0.1697, 0.5294]], "relaxed_in": "r²SCAN+rVV10", "starting_structure": "a guess, made by putting other elements into another crystal's structure, and relaxing or resizing it with learned potentials"}, "values": {"filled_shells": {"Sb 5s": {"electrons_per_atom": 1.8, "centre_eV": -8.18, "lower_mark_eV": -9.1, "upper_mark_eV": -6.9}, "Sb 5p": {"electrons_per_atom": 4.7, "centre_eV": -1.33, "lower_mark_eV": -2.6, "upper_mark_eV": -0.4}}, "states_at_the_fermi_level_per_eV_per_atom": 0.35, "mean_states_per_eV_per_atom_in_ranges_from_the_fermi_level": {"−1.5 to 0 eV": 0.95, "−0.3 to 0 eV": 0.42, "0 to 0.3 eV": 0.16, "0 to 1.5 eV": 0.037}, "shares_at_the_fermi_level_percent": {"Sb 5p": 72, "Sr 4d": 20, "Ca 3d": 3, "Sb 5s": 1, "the rest": 4}, "states_at_the_fermi_level_per_eV_per_atom_of_its_element": {"Sr 4d": 0.13, "Ca 3d": 0.2, "Sb 5s": 0.01, "Sb 5p": 0.58}}, "ground_state": {"method": "r²SCAN+rVV10", "program": "our DFT code", "energy_above_hull_meV_per_atom": 13, "magnetic_order": "none"}, "notes_on_the_results": {"notes": ["Within 1.5 eV of the Fermi level the density of states, per eV and atom and averaged over about 0.1 eV, is highest (1.27) at −1.25 eV. It stays above half of that from −1.88 to −0.28 eV, which reaches beyond those 1.5 eV. Unaveraged, it is under 0.002, as in a gap or a very light band, from about +0.33 to +1.43 eV.", "The remaining notes are on the crystal's structure and ground state.", "The ground state's Fermi level lies about 0.3 eV below a gap of about 1.1 eV, with 2 holes between them for every 42 atoms."]}, "run_times": {"this_property": ["Our DFT code, r²SCAN+rVV10 single point with density of states, 2 runs (42 atoms, 4×4×4 k-mesh, 7×7×7 k-mesh for the density of states): 17 to 35 min each on 16 vCPUs.", "Of these, the runs added for the analysis of the shells (methods run: r²SCAN+rVV10) used 9.3 vCPU-hours.", "Of these, the runs added for the analysis of the Fermi level (methods run: r²SCAN+rVV10) used 4.6 vCPU-hours.", "A calculation may also rest on runs that weren't added for it."]}}